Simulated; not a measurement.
{"series": "Adsorption of substituted benzenes on amorphous Al₂O₃ with 7.2 OH per nm²", "what_changes": "the substituent", "about": "These values are gathered from the members' own records, and the series may have further members that aren't given here. A pair of members is compared in the methods that have both. The methods disagree on it if two put it in opposite orders, each by more than any stated margin, and it's otherwise too close to tell if one is within that margin. Signs are counted likewise. A percentage is null where the mean size is within the margin. Agreement between methods doesn't show that they're right.", "quantities": [{"quantity": "adsorption energy, in eV", "methods_and_checks": ["Plane-wave PAW DFT, with one adsorbate in a periodic slab's cell. A learned potential proposed the poses, r²SCAN+rVV10 relaxed the best, and the other functionals took its lowest structure, which they relaxed again on metals and left as it was elsewhere, so another form may be lower in them. Each value is for the lowest structure found in which the adsorbate stays whole, counted from the clean slab and the free adsorbate, and is negative for binding. A member that reacted in every start, or in effect in its lowest structure, is missing. Reactions weren't searched for and no barrier was calculated, so a member with no remark on a lower product may be only metastable too. Members can also differ in their cell, as each one's coverage shows, and unlike surfaces in their slab's thickness and in how fully they're ended."], "members": [{"member": "C6H6", "note": "0.9 per nm²; no bond to the surface; counted from a metastable form of the clean slab; its class is unchecked against measurements", "r²SCAN+rVV10": -0.68, "rev-vdW-DF2": -0.61, "RPBE-D3": -0.71, "HSE06-D3": -0.8, "ωB97M-V": -0.71}, {"member": "aniline", "note": "0.9 per nm²; N bonded to the surface's Al at 2.11 Å; counted from a metastable form of the clean slab; its class is unchecked against measurements", "r²SCAN+rVV10": -1.44, "rev-vdW-DF2": -1.32, "RPBE-D3": -1.39, "HSE06-D3": -1.51, "ωB97M-V": -1.54}, {"member": "phenol", "note": "0.9 per nm²; hydrogen-bonded, with 1 O–H bond of the slab opened; counted from a metastable form of the clean slab; its class is unchecked against measurements", "r²SCAN+rVV10": -1.33, "rev-vdW-DF2": -1.18, "RPBE-D3": -1.19, "HSE06-D3": -1.43, "ωB97M-V": -1.3}, {"member": "PhSH", "note": "0.9 per nm²; S partly bonded to the surface's Al at 2.67 Å; counted from a metastable form of the clean slab; its class is unchecked against measurements", "r²SCAN+rVV10": -1.07, "rev-vdW-DF2": -0.97, "RPBE-D3": -1.06, "HSE06-D3": -1.21, "ωB97M-V": -1.13}, {"member": "benzaldehyde", "note": "0.9 per nm²; O bonded to the surface's Al at 2.00 Å; counted from a metastable form of the clean slab; its class is unchecked against measurements", "r²SCAN+rVV10": -1.21, "rev-vdW-DF2": -1.08, "RPBE-D3": -1.04, "HSE06-D3": -1.21, "ωB97M-V": -1.23}], "agreement": {"margin": 0.05, "all methods": {"on_each_member's_sign": {"agree": 5, "disagree": 0}, "on_each_pair's_order": {"agree": 9, "disagree": 0, "too_close_to_tell": 1}}, "rev-vdW-DF2 against r²SCAN+rVV10": {"on_each_member's_sign": {"agree": 5, "disagree": 0}, "on_each_pair's_order": {"agree": 10, "disagree": 0}, "mean_difference": 0.114, "mean_absolute_difference_as_percent_of_the_mean_size": 9.9, "mean_absolute_difference_in_changes_between_members_as_percent_of_their_mean_size": 10.7}, "RPBE-D3 against r²SCAN+rVV10": {"on_each_member's_sign": {"agree": 5, "disagree": 0}, "on_each_pair's_order": {"agree": 9, "disagree": 0, "too_close_to_tell": 1}, "mean_difference": 0.068, "mean_absolute_difference_as_percent_of_the_mean_size": 7.0, "mean_absolute_difference_in_changes_between_members_as_percent_of_their_mean_size": 29.8}, "HSE06-D3 against r²SCAN+rVV10": {"on_each_member's_sign": {"agree": 5, "disagree": 0}, "on_each_pair's_order": {"agree": 9, "disagree": 0, "too_close_to_tell": 1}, "mean_difference": -0.086, "mean_absolute_difference_as_percent_of_the_mean_size": 7.5, "mean_absolute_difference_in_changes_between_members_as_percent_of_their_mean_size": 18.5}, "ωB97M-V against r²SCAN+rVV10": {"on_each_member's_sign": {"agree": 5, "disagree": 0}, "on_each_pair's_order": {"agree": 10, "disagree": 0}, "mean_difference": -0.036, "mean_absolute_difference_as_percent_of_the_mean_size": 4.2, "mean_absolute_difference_in_changes_between_members_as_percent_of_their_mean_size": 16.9}}}]}